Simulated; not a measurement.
{"material": "Fd-3m NdPt₂(111) on P2₁/c La₂SiO₅(010)", "family": "metals on semiconductors and insulators", "design": {"substrate": "La2SiO5", "film": "NdPt2", "fit": 1}, "method": "One abrupt interface between two stoichiometric slabs in vacuum, at 0 K, with the film strained to the substrate. Indices are on the axes of each space group's standard setting. Each crystal was relaxed beforehand in r²SCAN+rVV10 in VASP. The learned potential PET-MAD ranked its faces and endings, and with D3 chose the arrangement, and but for magnetic metals and some other magnets set the film's thinning and inner displacements and each slab's far face, which DFT holds as they are. r²SCAN+rVV10 in our DFT code (PAW, 480 eV, dipole correction) relaxed up to 6 Å on each side of the interface, and the same atoms of each slab alone, for up to three pairs of endings. The values are those of the pair with the highest work of separation less the cost of its two cuts, which is the potential's less what the bare slabs gain in DFT. Band edges are those of the unstrained bulk crystals in HSE06, plus any spin–orbit shift from r²SCAN in VASP, lined up by the atoms' potentials in each slab's middle, and followed to the interface along any field there.", "check_against_measurements": {"summary": "The barriers were compared with published measurements on 249 pairs, whatever face was measured and with a pair's two barriers related by its measured gap, and were 0.45 eV off for electrons and 0.53 for holes (root mean square), with the largest misses on wide gaps. Their differences between two substrates under one metal beat predicting none, though for electrons only narrowly without the gaps of over 5 eV, but those between two metals on one substrate didn't: they were 0.44 eV off against 0.38, though 70% of those measured at 0.2 eV or more had the right sign. The works were compared with those of 62 pairs, mostly from liquid drops on ceramics or glass and then raised by 28% (the median by which the solid metals' calculated surface energies exceed their liquids' measured surface tensions), and were 0.76 J/m² too high on average, most of all on nitrides, SiC and diamond, and their differences were worse than predicting none (1.04 against 0.54 J/m²). The dipole is unchecked. Where two metals' barriers were calculated to differ by 0.65 eV or more, the measured difference was typically a third of that, so a ranking of metals is the calculation's, and may not hold in real contacts. The 25 electron barriers that were calculated at 0.6 eV or less, with 1.5 eV or more for holes, were 0.5 eV too low on average. About a fifth of the library was added after this comparison: most of its magnets, ordered alloys and semimetals, every crystal of over 24 atoms, and those with Pr, Nd or a noble gas. Eleven electron barriers with those metals, seven of them Cr's, were then 0.77 eV off, or 0.43 without Cr on BN, which was 2.2 eV too low. Three more were stopped unfinished.", "properties": {"electron barrier": {"bar": "missed, with an error in a change of substrate of 0.63 eV, against a bar of 0.40 and 1.31 for predicting no change", "least_change_taken_as_resolved": "0.65 eV"}, "hole barrier": {"bar": "missed, with an error in a change of substrate of 0.80 eV, against a bar of 0.40 and 1.71 for predicting no change", "least_change_taken_as_resolved": "0.8 eV"}}, "failed": {"a barrier's change between two metals on one substrate": "an error of 0.44 eV, against a bar of 0.40 and 0.38 for predicting no change", "work of separation": "an error in a change of 1.04 J/m², against a bar of 0.45 and 0.54 for predicting no change"}}, "known_limit": "Against measurements of liquid metals on crystals with a gap, this method's works of separation did worse than predicting no change. They are those of ideal, clean faces, and can be many times the measured ones, above all on diamond, SiC and nitrides.", "warnings": ["The 4f electrons of Nd are held in the core, as for a trivalent atom, by pslibrary's PAW files with an added f projector that was set by agreement with VASP.", "Only those faces of La₂SiO₅ that have small cells were tried, so it may have one of lower energy.", "Nothing tests how far the two crystals would react in time, or whether this interface could be grown. Other faces, endings or oxygen contents can give very different values."], "caution": "Some of these results are doubtful; see the notes after them.", "substrate": {"formula": "La2SiO5", "space_group": "P2_1/c", "lattice_lengths_A": [9.279, 7.502, 7.012], "face": "(010)", "cells_in_the_ending": 1, "outer_planes_before_relaxing": "O, La₂O₂ at 0.8 Å, SiO at 1.3 Å, O at 1.6 Å", "on_the_relaxed_bare_face": "each element's outermost atom lies at a depth of 0.0 Å for O, 0.9 Å for La and 1.2 Å for Si", "hse06_gap_eV": 6.24, "r2scan_rvv10_gap_without_spin_orbit_coupling_eV": 5.07, "spin_orbit_coupling_included": true, "bare_ionisation_energy_eV": 6.88, "bare_electron_affinity_eV": 0.64}, "film": {"formula": "NdPt2", "space_group": "Fd-3m", "lattice_lengths_A": [7.74, 7.74, 7.74], "face": "(111)", "cells_in_the_ending": 1, "outer_planes_before_relaxing": "Pt, Nd at 0.6 Å, Pt₃ at 2.2 Å", "on_the_relaxed_bare_face": "each element's outermost atom lies at a depth of 0.0 Å for Pt and 0.4 Å for Nd", "note": "The lattice lengths are the unstrained crystal's, and the bare levels the strained film's.", "bare_work_function_eV": 4.1}, "fit": "5 cells of NdPt₂(111) on 2 of La₂SiO₅(010), with [1-21] along [100], in 123.3 Å² and 250 atoms; the film is strained by −1.8% and −3.2% in the plane and +2.5% along its normal", "values": {"electron_barrier_eV": 2.25, "hole_barrier_eV": 4.0, "work_of_separation_J_per_m2": 1.68, "shortest_distance_across_A": 2.31, "interface_dipole_eV": 1.21}, "standard_errors": {}, "definitions": {"electron_barrier_eV": "The substrate's conduction edge less the Fermi level.", "hole_barrier_eV": "The Fermi level less the substrate's valence edge.", "work_of_separation_J_per_m2": "The energy to part the interface into two relaxed slabs, with the film still strained.", "shortest_distance_across_A": "The shortest distance between an atom of the substrate and one of the film.", "interface_dipole_eV": "How far joining raises the film's levels against the substrate's, from where a common vacuum level puts them."}, "search": ["the learned potential PET-MAD, with D3's dispersion, relaxed 48 placings of 3 pairs of endings, and has a work of separation of 1.79 J/m² for this one", "La₂SiO₅ ends, before relaxing and in one cell of its face, in O, La₂O₂ at 0.8 Å, SiO at 1.3 Å, O at 1.6 Å", "NdPt₂ ends, before relaxing and in one cell of its face, in Pt, Nd at 0.6 Å, Pt₃ at 2.2 Å", "the potential has no spin, and was given La in place of Nd"], "other_endings": ["in the same DFT with NdPt₂ ending in Nd, Pt₃ at 1.7 Å, which ranks 0.20 J/m² behind: electron barrier 1.68 eV, hole barrier 4.56 eV, dipole +0.17 eV and work of separation 1.51 J/m², with a bare work function of 2.48 eV for NdPt₂ and Nd–O nearest across (its joined cell's furthest atom, of Nd, moved 2.10 Å; less sure, for a rearranged joined cell)", "in the same DFT with NdPt₂ ending in Nd, Pt at 0.6 Å, Nd at 1.1 Å, Pt₃ at 2.8 Å, which ranks 0.55 J/m² behind: electron barrier 1.50 eV, hole barrier 4.74 eV, dipole +1.42 eV and work of separation 1.42 J/m², with a bare work function of 3.56 eV for NdPt₂ and Nd–O nearest across (its joined cell's furthest atom, of Nd, moved 1.79 Å; less sure, for a rearranged joined cell and the start of a reaction or of mixing)"], "bonding": "shortest distance across 2.31 Å (Nd–O, the film's atom first); contacts within 1.17 times their covalent radii and 0.7 Å of both atoms' shortest: Nd–O 8.1 per nm² at 2.31–2.59 Å, Pt–La 4.9 per nm² at 2.68–3.27 Å", "structure": {"cell_A": [[-2.962, 8.794, 0.0], [-14.023, 0.0, 0.0], [0.0, 0.0, 46.08]], "symbols": "O La O O La Si O O O O Si La O O La O O La O O La Si O O O O Si La O O La O O La O O La Si O O O O Si La O O La O O La O O La Si O O O O Si La O O La O O La O O La Si O O O O Si La O O La O O La O O La Si O O O O Si La O O La O O La O O La Si O O O O Si La O O La O O La O O La Si O O O O Si La O O La O O La O O La Si O O O O Si La O O La O O La O O La Si O O O O Si La O O La O Nd Pt Pt Pt Nd Pt Nd Pt Pt Pt Nd Pt Nd Pt Pt Pt Nd Pt Nd Pt Pt Pt Nd Pt Nd Pt Pt Pt Nd Pt Nd Pt Pt Pt Nd Pt Nd Pt Pt Pt Nd Pt Nd Pt Pt Pt Nd Pt Nd Pt Pt Pt Nd Pt Nd Pt Pt Pt Nd Pt Nd Pt Pt Pt Nd Pt Nd Pt Pt Pt Nd Pt Nd Pt Pt Pt Nd Pt Nd Pt Pt Pt Nd Pt Nd Pt Pt Pt Nd Pt", "substrate_atoms": 160, "positions_from_the_learned_potential_A": [[-7.29, 3.74, 6.58], [-6.09, 5.48, 7.62], [-14.21, 1.08, 7.36], [-5.99, 7.81, 7.37], [-8.11, 8.63, 7.42], [-7.39, 2.65, 7.73], [-8.26, 6.3, 7.81], [-3.75, 5.42, 8.16], [-6.21, 3.13, 8.79], [-1.72, 2.62, 8.73], [-2.46, 6.11, 8.88], [-1.85, 0.14, 9.05], [-4.22, 0.94, 9.18], [-9.67, 7.7, 9.29], [-3.92, 3.39, 9.57], [-2.1, 5.21, 10.18], [-5.68, 5.25, 10.21], [-7.49, 3.4, 10.94], [-6.06, 7.77, 11.07], [-0.67, 1.0, 11.1], [-5.44, 0.08, 11.12], [-5.89, 6.2, 11.49], [-5.29, 2.57, 11.55], [-2.82, 3.19, 11.81], [-7.14, 5.59, 12.35], [-4.66, 6.22, 12.6], [-4.1, 2.63, 12.66], [-4.57, 8.69, 13.01], [-9.31, 7.8, 13.02], [-3.9, 1.05, 13.06], [-2.47, 5.37, 13.23], [-4.34, 3.58, 13.93], [-7.84, 3.58, 13.97], [-5.97, 5.37, 14.67], [-0.39, 1.05, 14.83], [-5.81, 7.8, 14.87], [-8.07, 8.69, 14.89], [-7.6, 2.63, 15.24], [-8.17, 6.22, 15.29], [-3.64, 5.59, 15.54], [-6.34, 3.2, 16.1], [-1.8, 2.58, 16.35], [-2.37, 6.17, 16.41], [-1.9, 0.1, 16.76], [-4.17, 0.99, 16.77], [-9.58, 7.74, 16.82], [-4.0, 3.42, 16.98], [-2.13, 5.21, 17.68], [-5.64, 5.21, 17.72], [-7.51, 3.42, 18.42], [-6.07, 7.74, 18.58], [-0.66, 0.99, 18.62], [-5.41, 0.1, 18.64], [-5.88, 6.17, 18.99], [-5.31, 2.58, 19.04], [-2.83, 3.2, 19.29], [-7.15, 5.59, 19.85], [-4.67, 6.22, 20.1], [-4.1, 2.63, 20.15], [-4.53, 8.72, 20.51], [-9.31, 7.8, 20.54], [-3.9, 1.06, 20.57], [-2.51, 5.33, 20.72], [-4.36, 3.6, 21.39], [-7.83, 3.58, 21.61], [-5.95, 5.38, 22.21], [-14.27, 1.01, 22.4], [-5.79, 7.83, 22.33], [-8.01, 8.73, 22.41], [-7.48, 2.6, 22.84], [-8.23, 6.27, 22.78], [-3.74, 5.68, 23.1], [-6.24, 3.28, 23.71], [-1.99, 2.48, 23.55], [-2.41, 6.05, 23.96], [-4.72, 8.64, 24.26], [-4.1, 0.76, 24.44], [-9.68, 7.62, 24.52], [-3.92, 3.13, 24.72], [-2.24, 4.9, 25.08], [-14.3, 3.74, 6.58], [-13.11, 5.48, 7.62], [-7.19, 1.08, 7.36], [-13.0, 7.81, 7.37], [-15.13, 8.63, 7.42], [-14.4, 2.65, 7.73], [-15.27, 6.3, 7.81], [-10.76, 5.42, 8.16], [-13.22, 3.13, 8.79], [-8.73, 2.62, 8.73], [-9.47, 6.11, 8.88], [-8.86, 0.14, 9.05], [-11.23, 0.94, 9.18], [-2.66, 7.7, 9.29], [-10.93, 3.39, 9.57], [-9.12, 5.21, 10.18], [-12.69, 5.25, 10.21], [-14.5, 3.4, 10.94], [-13.08, 7.77, 11.07], [-7.68, 1.0, 11.1], [-12.45, 0.08, 11.12], [-12.9, 6.2, 11.49], [-12.31, 2.57, 11.55], [-9.83, 3.19, 11.81], [-14.15, 5.59, 12.35], [-11.68, 6.22, 12.6], [-11.11, 2.63, 12.66], [-11.58, 8.69, 13.01], [-16.33, 7.8, 13.02], [-10.91, 1.05, 13.06], [-9.48, 5.37, 13.23], [-11.35, 3.58, 13.93], [-14.85, 3.58, 13.97], [-12.98, 5.37, 14.67], [-7.41, 1.05, 14.83], [-12.82, 7.8, 14.87], [-15.08, 8.69, 14.89], [-14.61, 2.63, 15.24], [-15.18, 6.22, 15.29], [-10.65, 5.59, 15.54], [-13.35, 3.2, 16.1], [-8.82, 2.58, 16.35], [-9.38, 6.17, 16.41], [-8.91, 0.1, 16.76], [-11.18, 0.99, 16.77], [-16.59, 7.74, 16.82], [-11.01, 3.42, 16.98], [-9.14, 5.21, 17.68], [-12.65, 5.21, 17.72], [-14.52, 3.42, 18.42], [-13.09, 7.74, 18.58], [-7.67, 0.99, 18.62], [-12.42, 0.1, 18.64], [-12.89, 6.17, 18.99], [-12.32, 2.58, 19.04], [-9.84, 3.2, 19.29], [-14.16, 5.63, 19.86], [-11.67, 6.22, 20.09], [-11.11, 2.6, 20.14], [-11.55, 8.73, 20.57], [-16.33, 7.75, 20.52], [-10.91, 1.05, 20.59], [-9.45, 5.42, 20.64], [-11.36, 3.56, 21.41], [-14.77, 3.45, 21.31], [-13.04, 5.41, 22.09], [-7.26, 1.05, 22.4], [-12.75, 7.83, 22.43], [-15.07, 8.52, 22.42], [-14.65, 2.59, 22.67], [-15.25, 6.06, 22.79], [-10.73, 5.66, 22.91], [-13.46, 3.35, 23.56], [-8.71, 2.46, 23.93], [-9.48, 6.17, 23.8], [-8.92, 0.03, 24.5], [-11.17, 0.84, 24.27], [-16.46, 7.62, 24.45], [-10.94, 3.16, 23.88], [-9.38, 5.08, 24.99], [-8.32, 5.19, 39.5], [-2.5, 0.01, 37.94], [-7.89, 7.66, 37.93], [-5.7, 6.11, 37.93], [-8.36, 5.18, 36.16], [-6.34, 7.53, 35.56], [-1.36, 1.07, 34.97], [-7.35, 6.35, 33.26], [-4.84, 7.23, 33.25], [-3.87, 0.2, 33.26], [-1.42, 1.17, 31.49], [-8.28, 5.15, 30.98], [-6.25, 7.52, 29.94], [-14.32, 2.24, 28.78], [-2.91, 1.33, 28.53], [-3.74, 8.42, 28.61], [-7.79, 8.2, 26.19], [-1.2, 1.26, 26.49], [-4.33, 1.68, 39.5], [-15.5, 5.29, 37.94], [-3.9, 4.14, 37.93], [-1.71, 2.59, 37.93], [-4.37, 1.66, 36.16], [-2.35, 4.01, 35.56], [-14.36, 6.35, 34.97], [-3.36, 2.84, 33.26], [-14.87, 3.71, 33.25], [-2.84, 5.47, 33.26], [-14.53, 6.22, 31.47], [-4.32, 1.78, 30.94], [-2.51, 3.98, 29.4], [-13.33, 7.56, 28.73], [-15.78, 6.66, 28.46], [-13.73, 4.94, 28.7], [-14.27, 3.84, 25.83], [-13.5, 6.61, 26.23], [-13.34, 3.44, 39.5], [-10.48, 7.05, 37.94], [-12.91, 5.9, 37.93], [-10.72, 4.35, 37.93], [-13.38, 3.42, 36.16], [-11.36, 5.77, 35.56], [-9.34, 8.11, 34.97], [-12.37, 4.59, 33.26], [-9.85, 5.47, 33.25], [-11.85, 7.23, 33.26], [-9.28, 8.21, 31.56], [-13.44, 3.44, 31.04], [-11.33, 5.78, 30.41], [-5.38, 0.49, 28.8], [-10.83, 8.31, 28.78], [-8.84, 6.64, 28.75], [-10.96, 5.84, 26.79], [-7.22, 1.29, 26.89], [-3.3, 6.95, 39.5], [-11.51, 1.77, 37.94], [-13.94, 0.63, 37.93], [-14.71, 7.87, 37.93], [-3.35, 6.94, 36.16], [-12.38, 0.49, 35.56], [-10.37, 2.83, 34.97], [-16.36, 8.11, 33.26], [-10.88, 0.19, 33.25], [-12.87, 1.96, 33.26], [-10.29, 2.77, 31.56], [-3.37, 6.88, 30.89], [-12.33, 0.42, 30.17], [-9.37, 4.03, 28.64], [-11.8, 3.08, 29.03], [-9.8, 1.37, 28.31], [-12.37, 0.13, 26.28], [-11.16, 2.99, 26.53], [-12.31, 8.71, 39.5], [-6.49, 3.53, 37.94], [-8.92, 2.38, 37.93], [-6.73, 0.83, 37.93], [-12.35, 8.7, 36.16], [-7.37, 2.25, 35.56], [-5.35, 4.59, 34.97], [-8.38, 1.08, 33.26], [-5.86, 1.95, 33.25], [-7.86, 3.71, 33.26], [-5.29, 4.58, 31.47], [-12.36, 8.72, 30.99], [-7.34, 2.32, 29.79], [-4.34, 5.81, 28.38], [-6.8, 4.93, 28.61], [-4.98, 3.08, 27.83], [-7.56, 3.8, 25.91], [-5.84, 6.19, 26.14]], "relaxed_positions_A": [[-7.29, 3.74, 6.58], [-6.09, 5.48, 7.62], [-14.21, 1.08, 7.36], [-5.99, 7.81, 7.37], [-8.11, 8.63, 7.42], [-7.39, 2.65, 7.73], [-8.26, 6.3, 7.81], [-3.75, 5.42, 8.16], [-6.21, 3.13, 8.79], [-1.72, 2.62, 8.73], [-2.46, 6.11, 8.88], [-1.85, 0.14, 9.05], [-4.22, 0.94, 9.18], [-9.67, 7.7, 9.29], [-3.92, 3.39, 9.57], [-2.1, 5.21, 10.18], [-5.68, 5.25, 10.21], [-7.49, 3.4, 10.94], [-6.06, 7.77, 11.07], [-0.67, 1.0, 11.1], [-5.44, 0.08, 11.12], [-5.89, 6.2, 11.49], [-5.29, 2.57, 11.55], [-2.82, 3.19, 11.81], [-7.14, 5.59, 12.35], [-4.66, 6.22, 12.6], [-4.1, 2.63, 12.66], [-4.57, 8.69, 13.01], [-9.31, 7.8, 13.02], [-3.9, 1.05, 13.06], [-2.47, 5.37, 13.23], [-4.34, 3.58, 13.93], [-7.84, 3.58, 13.97], [-5.97, 5.37, 14.67], [-0.39, 1.05, 14.83], [-5.81, 7.8, 14.87], [-8.07, 8.69, 14.89], [-7.6, 2.63, 15.24], [-8.17, 6.22, 15.29], [-3.64, 5.59, 15.54], [-6.34, 3.2, 16.1], [-1.8, 2.58, 16.35], [-2.37, 6.17, 16.41], [-1.9, 0.1, 16.76], [-4.17, 0.99, 16.77], [-9.58, 7.74, 16.82], [-4.0, 3.42, 16.98], [-2.13, 5.21, 17.68], [-5.64, 5.21, 17.72], [-7.51, 3.42, 18.42], [-6.07, 7.74, 18.58], [-0.66, 0.99, 18.62], [-5.41, 0.1, 18.64], [-5.88, 6.17, 18.99], [-5.31, 2.58, 19.04], [-2.83, 3.2, 19.29], [-7.14, 5.58, 19.84], [-4.67, 6.23, 20.1], [-4.1, 2.63, 20.15], [-4.54, 8.72, 20.52], [-9.3, 7.81, 20.54], [-3.91, 1.06, 20.58], [-2.5, 5.33, 20.73], [-4.35, 3.62, 21.38], [-7.82, 3.58, 21.59], [-5.94, 5.36, 22.18], [-14.26, 1.01, 22.38], [-5.8, 7.81, 22.33], [-8.02, 8.71, 22.43], [-7.48, 2.63, 22.85], [-8.21, 6.24, 22.81], [-3.76, 5.66, 23.19], [-6.26, 3.34, 23.73], [-1.97, 2.44, 23.61], [-2.39, 6.02, 23.99], [-4.75, 8.61, 24.27], [-4.14, 0.79, 24.44], [-9.64, 7.67, 24.48], [-3.91, 3.14, 24.8], [-2.15, 4.88, 25.1], [-14.3, 3.74, 6.58], [-13.11, 5.48, 7.62], [-7.19, 1.08, 7.36], [-13.0, 7.81, 7.37], [-15.13, 8.63, 7.42], [-14.4, 2.65, 7.73], [-15.27, 6.3, 7.81], [-10.76, 5.42, 8.16], [-13.22, 3.13, 8.79], [-8.73, 2.62, 8.73], [-9.47, 6.11, 8.88], [-8.86, 0.14, 9.05], [-11.23, 0.94, 9.18], [-2.66, 7.7, 9.29], [-10.93, 3.39, 9.57], [-9.12, 5.21, 10.18], [-12.69, 5.25, 10.21], [-14.5, 3.4, 10.94], [-13.08, 7.77, 11.07], [-7.68, 1.0, 11.1], [-12.45, 0.08, 11.12], [-12.9, 6.2, 11.49], [-12.31, 2.57, 11.55], [-9.83, 3.19, 11.81], [-14.15, 5.59, 12.35], [-11.68, 6.22, 12.6], [-11.11, 2.63, 12.66], [-11.58, 8.69, 13.01], [-16.33, 7.8, 13.02], [-10.91, 1.05, 13.06], [-9.48, 5.37, 13.23], [-11.35, 3.58, 13.93], [-14.85, 3.58, 13.97], [-12.98, 5.37, 14.67], [-7.41, 1.05, 14.83], [-12.82, 7.8, 14.87], [-15.08, 8.69, 14.89], [-14.61, 2.63, 15.24], [-15.18, 6.22, 15.29], [-10.65, 5.59, 15.54], [-13.35, 3.2, 16.1], [-8.82, 2.58, 16.35], [-9.38, 6.17, 16.41], [-8.91, 0.1, 16.76], [-11.18, 0.99, 16.77], [-16.59, 7.74, 16.82], [-11.01, 3.42, 16.98], [-9.14, 5.21, 17.68], [-12.65, 5.21, 17.72], [-14.52, 3.42, 18.42], [-13.09, 7.74, 18.58], [-7.67, 0.99, 18.62], [-12.42, 0.1, 18.64], [-12.89, 6.17, 18.99], [-12.32, 2.58, 19.04], [-9.84, 3.2, 19.29], [-14.16, 5.61, 19.86], [-11.67, 6.23, 20.09], [-11.11, 2.61, 20.14], [-11.55, 8.72, 20.58], [-16.32, 7.76, 20.51], [-10.91, 1.06, 20.61], [-9.46, 5.41, 20.66], [-11.36, 3.58, 21.4], [-14.82, 3.46, 21.33], [-13.04, 5.41, 22.11], [-7.25, 1.07, 22.41], [-12.76, 7.83, 22.43], [-15.07, 8.52, 22.44], [-14.66, 2.58, 22.69], [-15.27, 6.06, 22.78], [-10.71, 5.68, 22.87], [-13.47, 3.35, 23.57], [-8.69, 2.51, 23.94], [-9.49, 6.19, 23.81], [-8.92, 0.06, 24.52], [-11.18, 0.83, 24.28], [-16.44, 7.59, 24.5], [-10.95, 3.18, 23.87], [-9.46, 5.12, 25.03], [-8.37, 5.21, 39.37], [-2.55, 0.03, 37.8], [-7.94, 7.68, 37.8], [-5.75, 6.13, 37.8], [-8.41, 5.2, 36.03], [-6.39, 7.54, 35.43], [-1.41, 1.09, 34.84], [-7.4, 6.37, 33.13], [-4.89, 7.25, 33.12], [-3.92, 0.21, 33.12], [-1.42, 1.13, 31.43], [-8.35, 5.15, 30.87], [-6.32, 7.53, 29.95], [-14.37, 2.25, 28.72], [-2.95, 1.35, 28.49], [-3.8, 8.43, 28.64], [-7.91, 8.31, 26.17], [-1.19, 1.18, 26.49], [-4.38, 1.69, 39.37], [-15.55, 5.31, 37.8], [-3.95, 4.16, 37.8], [-1.76, 2.61, 37.8], [-4.43, 1.68, 36.03], [-2.4, 4.03, 35.43], [-14.41, 6.37, 34.84], [-3.41, 2.85, 33.13], [-14.92, 3.73, 33.12], [-2.89, 5.49, 33.12], [-14.5, 6.29, 31.41], [-4.34, 1.81, 30.84], [-2.52, 3.97, 29.63], [-13.39, 7.57, 28.61], [-15.85, 6.68, 28.57], [-13.83, 4.95, 28.64], [-14.22, 3.76, 25.84], [-13.47, 6.58, 26.12], [-13.39, 3.45, 39.37], [-10.53, 7.07, 37.8], [-12.96, 5.92, 37.8], [-10.77, 4.37, 37.8], [-13.43, 3.44, 36.03], [-11.41, 5.78, 35.43], [-9.39, 8.13, 34.84], [-12.42, 4.61, 33.13], [-9.91, 5.49, 33.12], [-11.9, 7.25, 33.12], [-9.35, 8.19, 31.49], [-13.49, 3.47, 30.93], [-11.35, 5.78, 30.32], [-5.43, 0.48, 28.81], [-10.86, 8.25, 28.7], [-8.83, 6.63, 28.67], [-10.98, 5.75, 26.81], [-7.26, 1.37, 26.94], [-3.35, 6.97, 39.37], [-11.56, 1.79, 37.8], [-13.99, 0.64, 37.8], [-14.76, 7.88, 37.8], [-3.4, 6.96, 36.03], [-12.44, 0.51, 35.43], [-10.42, 2.85, 34.84], [-16.41, 8.13, 33.13], [-10.93, 0.21, 33.12], [-12.93, 1.97, 33.12], [-10.36, 2.79, 31.48], [-3.4, 6.9, 30.81], [-12.37, 0.46, 30.12], [-9.38, 4.02, 28.57], [-11.86, 3.15, 28.92], [-9.82, 1.38, 28.46], [-12.39, 0.1, 26.24], [-11.08, 2.85, 26.52], [-12.36, 8.73, 39.37], [-6.54, 3.55, 37.8], [-8.97, 2.4, 37.8], [-6.78, 0.85, 37.8], [-12.4, 8.71, 36.03], [-7.42, 2.27, 35.43], [-5.4, 4.61, 34.84], [-8.43, 1.09, 33.13], [-5.92, 1.97, 33.12], [-7.91, 3.73, 33.12], [-5.35, 4.62, 31.43], [-12.41, 8.72, 30.86], [-7.37, 2.31, 29.87], [-4.37, 5.76, 28.47], [-6.81, 4.89, 28.61], [-5.05, 3.06, 27.81], [-7.59, 3.89, 25.84], [-5.88, 6.27, 26.25]], "largest_force_eV_per_A": 0.074}, "notes_on_the_results": {"warnings": ["The joined cell has rearranged, moving an atom of Nd in NdPt₂ by 2.4 Å, and another search could end elsewhere."]}, "run_times": ["structure search with the learned potential PET-MAD and D3 (250 atoms): 675 s on 16 vCPUs (AMD EPYC).", "r²SCAN+rVV10 potentials and edges of a bulk crystal in our DFT code (32 atoms): 19 s on 16 vCPUs (Intel Xeon).", "HSE06 band edges of a bulk crystal in our DFT code (32 atoms): 12 s on 60 vCPUs (AMD EPYC).", "r²SCAN+rVV10 relaxation of a slab in our DFT code, 2 runs (250 atoms): 13,879 to 19,714 s each on 16 vCPUs (Intel Xeon).", "r²SCAN+rVV10 single point of a slab in our DFT code (250 atoms): 11,467 s on 60 vCPUs (Intel Xeon).", "r²SCAN+rVV10 relaxation of a slab in our DFT code, 6 runs (90 to 250 atoms): 194 to 3,553 s each on 16 vCPUs (AMD EPYC, Intel Xeon).", "r²SCAN+rVV10 single point of a slab in our DFT code, 4 runs (90 to 160 atoms): 353 to 414 s each on 16 vCPUs (AMD EPYC, Intel Xeon).", "r²SCAN+rVV10 single point of a slab in our DFT code, 2 runs (250 atoms): 540 to 665 s each on 60 vCPUs (AMD EPYC, Intel Xeon)."]}